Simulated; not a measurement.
{"material": "Pnnm PtGe₂(101) on P3m1 CuScS₂(11-20)", "family": "metals on semiconductors and insulators", "design": {"substrate": "CuScS2", "film": "PtGe2", "fit": 1}, "method": "One abrupt interface between two stoichiometric slabs in vacuum, at 0 K, with the film strained to the substrate. Indices are on the axes of each space group's standard setting. Each crystal was relaxed beforehand in r²SCAN+rVV10 in VASP. The learned potential PET-MAD ranked its faces and endings, and with D3 chose the arrangement, and but for magnetic metals and some other magnets set the film's thinning and inner displacements and each slab's far face, which DFT holds as they are. r²SCAN+rVV10 in our DFT code (PAW, 480 eV, dipole correction) relaxed up to 6 Å on each side of the interface, and the same atoms of each slab alone, for up to three pairs of endings. The values are those of the pair with the highest work of separation less the cost of its two cuts, which is the potential's less what the bare slabs gain in DFT. Band edges are those of the unstrained bulk crystals in HSE06, plus any spin–orbit shift from r²SCAN in VASP, lined up by the atoms' potentials in each slab's middle, and followed to the interface along any field there.", "check_against_measurements": {"summary": "The barriers were compared with published measurements on 249 pairs, whatever face was measured and with a pair's two barriers related by its measured gap, and were 0.45 eV off for electrons and 0.53 for holes (root mean square), with the largest misses on wide gaps. Their differences between two substrates under one metal beat predicting none, though for electrons only narrowly without the gaps of over 5 eV, but those between two metals on one substrate didn't: they were 0.44 eV off against 0.38, though 70% of those measured at 0.2 eV or more had the right sign. The works were compared with those of 62 pairs, mostly from liquid drops on ceramics or glass and then raised by 28% (the median by which the solid metals' calculated surface energies exceed their liquids' measured surface tensions), and were 0.76 J/m² too high on average, most of all on nitrides, SiC and diamond, and their differences were worse than predicting none (1.04 against 0.54 J/m²). The dipole is unchecked. Where two metals' barriers were calculated to differ by 0.65 eV or more, the measured difference was typically a third of that, so a ranking of metals is the calculation's, and may not hold in real contacts. The 25 electron barriers that were calculated at 0.6 eV or less, with 1.5 eV or more for holes, were 0.5 eV too low on average. About a fifth of the library was added after this comparison: most of its magnets, ordered alloys and semimetals, every crystal of over 24 atoms, and those with Pr, Nd or a noble gas. Eleven electron barriers with those metals, seven of them Cr's, were then 0.77 eV off, or 0.43 without Cr on BN, which was 2.2 eV too low. Three more were stopped unfinished.", "properties": {"electron barrier": {"bar": "missed, with an error in a change of substrate of 0.63 eV, against a bar of 0.40 and 1.31 for predicting no change", "least_change_taken_as_resolved": "0.65 eV"}, "hole barrier": {"bar": "missed, with an error in a change of substrate of 0.80 eV, against a bar of 0.40 and 1.71 for predicting no change", "least_change_taken_as_resolved": "0.8 eV"}}, "failed": {"a barrier's change between two metals on one substrate": "an error of 0.44 eV, against a bar of 0.40 and 0.38 for predicting no change", "work of separation": "an error in a change of 1.04 J/m², against a bar of 0.45 and 0.54 for predicting no change"}}, "known_limit": "Against measurements of liquid metals on crystals with a gap, this method's works of separation did worse than predicting no change. They are those of ideal, clean faces, and can be many times the measured ones, above all on diamond, SiC and nitrides.", "warnings": ["Nothing tests whether the two crystals would react, or whether this interface could be grown. Other faces, endings or oxygen contents can give very different values."], "caution": "Some of these results are doubtful; see the notes after them.", "substrate": {"formula": "CuScS2", "space_group": "P3m1", "lattice_lengths_A": [3.725, 3.725, 5.982], "face": "(11-20)", "cells_in_the_ending": 1, "outer_planes_before_relaxing": "CuScS₂, CuScS₂ at 1.9 Å", "hse06_gap_eV": 1.85, "r2scan_rvv10_gap_without_spin_orbit_coupling_eV": 1.05, "spin_orbit_coupling_included": true, "bare_ionisation_energy_eV": 5.45, "bare_electron_affinity_eV": 3.61}, "film": {"formula": "PtGe2", "space_group": "Pnnm", "lattice_lengths_A": [5.759, 6.216, 2.939], "face": "(101)", "cells_in_the_ending": 1, "outer_planes_before_relaxing": "Ge₂, Pt₂ at 0.4 Å, Ge₂ at 0.9 Å, Ge₂ at 2.6 Å", "note": "The lattice lengths are the unstrained crystal's, and the bare levels the strained film's.", "bare_work_function_eV": 4.42}, "fit": "1 cell of PtGe₂(101) on 1 of CuScS₂(11-20), with [010] along [0001], in 38.6 Å² and 78 atoms; the film is strained by −0.2% and −3.8% in the plane and +2.4% along its normal", "values": {"electron_barrier_eV": 1.04, "hole_barrier_eV": 0.8, "work_of_separation_J_per_m2": 1.25, "shortest_distance_across_A": 2.33, "interface_dipole_eV": -0.23}, "standard_errors": {}, "definitions": {"electron_barrier_eV": "The substrate's conduction edge less the Fermi level.", "hole_barrier_eV": "The Fermi level less the substrate's valence edge.", "work_of_separation_J_per_m2": "The energy to part the interface into two relaxed slabs, with the film still strained.", "shortest_distance_across_A": "The shortest distance between an atom of the substrate and one of the film.", "interface_dipole_eV": "How far joining raises the film's levels against the substrate's, from where a common vacuum level puts them."}, "search": ["the learned potential PET-MAD, with D3's dispersion, relaxed 32 placings, and has a work of separation of 1.25 J/m² for this one", "CuScS₂ ends, before relaxing and in one cell of its face, in CuScS₂, CuScS₂ at 1.9 Å", "PtGe₂ ends, before relaxing and in one cell of its face, in Ge₂, Pt₂ at 0.4 Å, Ge₂ at 0.9 Å, Ge₂ at 2.6 Å"], "other_endings": [], "bonding": "shortest distance across 2.33 Å (Ge–S, the film's atom first); contacts within 1.17 times their covalent radii and 0.7 Å of both atoms' shortest: Ge–S 5.2 per nm² at 2.33–2.42 Å, Ge–Cu 2.6 per nm² at 2.57 Å, Pt–Cu 2.6 per nm² at 2.65 Å, Ge–Sc 2.6 per nm² at 3.00 Å, Pt–Sc 2.6 per nm² at 3.01 Å", "structure": {"cell_A": [[5.982, 0.0, 0.0], [0.0, 6.451, 0.0], [0.0, 0.0, 48.0]], "symbols": "Cu Sc S S Cu Sc S S Cu Sc S S Cu Sc S S Cu Sc S S Cu Sc S S Cu Sc S S Cu Sc S S Cu Sc S S Cu Sc S S Cu Sc S S Cu Sc S S Ge Ge Pt Pt Ge Ge Ge Ge Pt Pt Ge Ge Ge Ge Pt Pt Ge Ge Ge Ge Pt Pt Ge Ge Ge Ge Pt Pt Ge Ge", "substrate_atoms": 48, "positions_from_the_learned_potential_A": [[0.23, 3.69, 7.54], [3.54, 1.04, 7.32], [2.24, 3.06, 6.88], [4.95, 5.47, 6.95], [5.87, 6.39, 8.82], [3.5, 4.26, 8.7], [2.14, 6.4, 8.96], [5.12, 2.17, 8.87], [5.95, 3.25, 10.76], [3.54, 1.07, 10.8], [2.21, 3.23, 10.73], [5.05, 5.38, 10.75], [5.91, 0.0, 12.6], [3.53, 4.3, 12.6], [2.18, 0.0, 12.6], [5.08, 2.15, 12.6], [5.91, 3.23, 14.46], [3.53, 1.08, 14.46], [2.18, 3.23, 14.46], [5.08, 5.38, 14.46], [5.91, 0.0, 16.33], [3.53, 4.3, 16.33], [2.18, 0.0, 16.33], [5.08, 2.15, 16.33], [5.91, 3.23, 18.19], [3.53, 1.08, 18.19], [2.18, 3.23, 18.19], [5.08, 5.38, 18.19], [5.91, 0.0, 20.05], [3.53, 4.3, 20.05], [2.18, 0.0, 20.05], [5.08, 2.15, 20.05], [5.91, 3.23, 21.91], [3.53, 1.08, 21.91], [2.18, 3.23, 21.91], [5.08, 5.38, 21.91], [5.93, 0.01, 23.76], [3.52, 4.29, 23.78], [2.19, 0.0, 23.76], [5.09, 2.15, 23.76], [5.98, 3.26, 25.59], [3.53, 1.1, 25.63], [2.24, 3.23, 25.68], [5.07, 5.39, 25.62], [5.74, 6.4, 27.55], [3.69, 4.33, 27.52], [2.08, 6.26, 27.27], [5.13, 2.18, 27.38], [4.35, 1.42, 41.12], [2.85, 4.65, 41.12], [2.12, 2.36, 40.89], [5.08, 5.58, 40.89], [5.85, 3.27, 40.49], [1.34, 0.05, 40.48], [4.38, 5.52, 38.53], [2.82, 2.3, 38.53], [2.1, 6.38, 38.04], [5.1, 3.15, 38.04], [5.84, 0.84, 37.58], [1.36, 4.06, 37.59], [4.37, 4.12, 35.85], [2.83, 0.89, 35.85], [2.11, 4.99, 35.36], [5.1, 1.77, 35.36], [5.82, 5.87, 34.87], [1.38, 2.64, 34.88], [4.36, 2.75, 33.13], [2.85, 5.98, 33.16], [2.11, 3.67, 32.67], [5.09, 0.4, 32.68], [5.82, 4.53, 32.2], [1.36, 1.3, 32.31], [4.31, 1.16, 30.41], [2.82, 4.46, 30.38], [2.06, 2.12, 30.12], [5.09, 5.31, 29.87], [5.81, 2.96, 29.57], [1.4, 6.32, 29.49]], "relaxed_positions_A": [[0.23, 3.69, 7.54], [3.54, 1.04, 7.32], [2.24, 3.06, 6.88], [4.95, 5.47, 6.95], [5.87, 6.39, 8.82], [3.5, 4.26, 8.7], [2.14, 6.4, 8.96], [5.12, 2.17, 8.87], [5.95, 3.25, 10.76], [3.54, 1.07, 10.8], [2.21, 3.23, 10.73], [5.05, 5.38, 10.75], [5.91, 0.0, 12.6], [3.53, 4.3, 12.6], [2.18, 0.0, 12.6], [5.08, 2.15, 12.6], [5.91, 3.23, 14.46], [3.53, 1.08, 14.46], [2.18, 3.23, 14.46], [5.08, 5.38, 14.46], [5.91, 0.0, 16.33], [3.53, 4.3, 16.33], [2.18, 0.0, 16.33], [5.08, 2.15, 16.33], [5.91, 3.23, 18.19], [3.53, 1.08, 18.19], [2.18, 3.23, 18.19], [5.08, 5.38, 18.19], [5.91, 0.0, 20.05], [3.53, 4.3, 20.05], [2.18, 0.0, 20.05], [5.08, 2.15, 20.05], [5.91, 3.23, 21.91], [3.53, 1.08, 21.91], [2.18, 3.23, 21.91], [5.08, 5.38, 21.91], [5.91, 0.01, 23.77], [3.52, 4.3, 23.77], [2.18, 0.01, 23.77], [5.08, 2.16, 23.76], [5.95, 3.28, 25.58], [3.52, 1.11, 25.64], [2.21, 3.23, 25.67], [5.05, 5.41, 25.64], [5.7, 6.42, 27.59], [3.64, 4.33, 27.5], [2.04, 6.27, 27.26], [5.12, 2.22, 27.38], [4.37, 1.29, 41.09], [2.87, 4.52, 41.09], [2.14, 2.23, 40.85], [5.1, 5.46, 40.85], [5.87, 3.14, 40.45], [1.36, -0.08, 40.45], [4.4, 5.4, 38.5], [2.83, 2.17, 38.49], [2.12, 6.25, 38.01], [5.11, 3.03, 38.01], [5.86, 0.71, 37.55], [1.38, 3.94, 37.55], [4.39, 3.99, 35.81], [2.85, 0.76, 35.81], [2.12, 4.86, 35.33], [5.11, 1.64, 35.33], [5.84, 5.74, 34.84], [1.4, 2.51, 34.84], [4.4, 2.66, 33.1], [2.86, 5.91, 33.13], [2.13, 3.59, 32.71], [5.12, 0.31, 32.66], [5.83, 4.44, 32.19], [1.39, 1.23, 32.25], [4.35, 1.19, 30.36], [2.84, 4.47, 30.39], [2.1, 2.13, 30.11], [5.11, 5.33, 29.93], [5.86, 2.99, 29.54], [1.42, 6.32, 29.51]], "largest_force_eV_per_A": 0.032}, "notes_on_the_results": {"warnings": ["Alone, the slab of PtGe₂ has rearranged, moving an atom of Ge by 1.2 Å. Its bare levels are that slab's, and the work is measured against it."]}, "run_times": ["structure search with the learned potential PET-MAD and D3 (78 atoms): 169 s on 16 vCPUs (AMD EPYC).", "r²SCAN+rVV10 potentials and edges of a bulk crystal in our DFT code (4 atoms): 6 s on 16 vCPUs (AMD EPYC).", "HSE06 band edges of a bulk crystal in our DFT code (4 atoms): 11 s on 16 vCPUs (Intel Xeon).", "r²SCAN+rVV10 relaxation of a slab in our DFT code, 3 runs (30 to 78 atoms): 45 to 237 s each on 16 vCPUs (AMD EPYC).", "r²SCAN+rVV10 single point of a slab in our DFT code, 3 runs (30 to 78 atoms): 61 to 158 s each on 16 vCPUs (AMD EPYC, Intel Xeon)."]}